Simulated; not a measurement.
{"formula": "Na4Si2S5", "space_group": "P-1", "property": "relaxed structure and formation energy", "method": {"name": "r²SCAN", "program": "dft", "known_error": "On compounds other than oxides and halides in our tests, it missed measured formation enthalpies by 0.06 eV per atom and volumes by 1.6% on average. Its competing phases and elements may have used any of our builds. Put on one zero, their energies agreed within 0.13 meV per atom in nine of ten, but about one magnetic run in fifty ended in another state."}, "notes": ["A learned potential took the relaxation's first steps, and DFT finished it. No distortion of lower symmetry was looked for, except any that an order of spins or orbitals brings, so the crystal may be unstable against one.", "The hull is built from a list of measured and predicted phases of these elements, in the same method. Most of those were relaxed by a learned potential and then loosely by DFT, which in a few left the potential's cell as it was.", "A label such as Na1 counts that element's sites, in the structure's order.", "The formation energy is relative to bcc Na, diamond Si and orthorhombic S₈.", "Our list of phases has no other structure of this formula, so none was compared.", "The gap in r²SCAN is typically 20 to 30% too narrow, by our tests."], "structure": {"cell": {"a": 6.736, "b": 7.711, "c": 10.028, "alpha": 73.37, "beta": 70.35, "gamma": 80.82}, "sites": [["Na", "1a", 0, 0, 0], ["Na", "1h", 0.5, 0.5, 0.5], ["Na", "2i", 0.078, 0.4816, 0.3153], ["Na", "2i", 0.204, 0.0018, 0.5949], ["Na", "2i", 0.27, 0.509, 0.899], ["Si", "2i", 0.3806, 0.1548, 0.1655], ["Si", "2i", 0.4263, 0.8403, 0.2273], ["S", "2i", 0.0739, 0.2425, 0.1524], ["S", "2i", 0.1753, 0.7486, 0.4177], ["S", "2i", 0.2729, 0.2488, 0.7498], ["S", "2i", 0.3748, 0.7487, 0.0494], ["S", "2i", 0.4548, 0.247, 0.3199]], "relaxed_in": "r²SCAN", "before_relaxation": {"source": "a guess, made by putting other elements into another crystal's structure, and relaxing or resizing it with learned potentials", "space_group": "P-1", "cell": {"a": 6.733, "b": 7.712, "c": 10.057, "alpha": 73.28, "beta": 70.47, "gamma": 81.07}, "sites": [["Na", "1a", 0, 0, 0], ["Na", "1h", 0.5, 0.5, 0.5], ["Na", "2i", 0.074, 0.4808, 0.3151], ["Na", "2i", 0.2046, 0.0028, 0.5958], ["Na", "2i", 0.2706, 0.5094, 0.8992], ["Si", "2i", 0.3794, 0.154, 0.1662], ["Si", "2i", 0.4248, 0.8397, 0.2272], ["S", "2i", 0.0726, 0.2421, 0.1523], ["S", "2i", 0.1735, 0.7474, 0.4171], ["S", "2i", 0.2737, 0.2495, 0.75], ["S", "2i", 0.3743, 0.7488, 0.0484], ["S", "2i", 0.4531, 0.2461, 0.3207]]}}, "values": {"formation_energy_eV_per_atom": -1.196, "energy_above_hull_meV_per_atom": 0, "cohesive_energy_eV_per_atom": 3.78, "band_gap_eV": 3.67, "gap_is_direct": false, "least_direct_gap_eV": 3.7, "density_g_per_cm3": 2.18, "volume_Å3_per_atom": 21.31, "magnetic_order": "none", "dimensions_of_bonding": 3, "is_polar": false, "nearest_neighbours_Å": {"Si–S": 2.1, "Na–S": 2.79}, "neighbours": {"Na1 and Na4": "6 S at 2.92 to 3.06 Å [NaS₆ octahedron, angles 81 to 101°]", "Na2 and Na3": "6 S at 2.80 to 3.15 Å [NaS₆ octahedron, uneven bonds, angles 71 to 103°]", "Na5": "6 S at 2.79 to 2.99 Å [NaS₆ octahedron, angles 74 to 103°]", "Si1 and Si2": "3 S at 2.10 to 2.24 Å and 1 Si at 2.32 Å [SiS₃, with angles of 106 to 114°]", "S1, S2, S3 and S5": "1 Si at 2.10 to 2.11 Å and 5 Na at 2.79 to 3.12 Å", "S4": "2 Si at 2.24 Å (112° apart) and 4 Na at 2.94 to 3.15 Å"}, "shortest_distances_of_other_pairs_Å": {"Na–Si": 3.32, "Na–Na": 3.52}, "lowest_mixture_of_other_formulas": [{"formula": "Na6Si2S7", "space_group": "C2/c", "share_of_atoms": 0.682, "formation_energy_eV_per_atom": -1.249, "structure_is_by_analogy": true}, {"formula": "Na2SiS3", "space_group": "P2_1/c", "share_of_atoms": 0.273, "formation_energy_eV_per_atom": -1.194, "structure_is_by_analogy": true}, {"formula": "Si", "share_of_atoms": 0.045}], "energy_above_that_mixture_meV_per_atom": -19}, "notes_on_the_results": {"notes": ["Through its 6 S, each Na shares edges with 8 to 10 Na and 0 to 3 Si, and corners with 3 to 6 Na (Na–S–Na 165 to 178°) and 2 to 8 Si. Through its 3 S, each Si shares edges with 3 Na, and corners with 8 Na and 1 Si (Si–S–Si 112°).", "The relaxed crystal is itself among the listed phases, one built by analogy with a form of Na₄Ge₂Se₅.", "No moments survive from a start with parallel spins.", "The band gap is indirect, from the zone-boundary point k = (0.5, 0.5, 0) to the zone-boundary point k = (0, 0.5, 0.5). The least direct gap lies at the zone-boundary point k = (0.5, 0.5, 0). Here k is in the reciprocal axes of the conventional cell."]}, "run_times": {"relaxation_and_ground_state": ["The learned potential PET-MAD, first guess at the structure, which DFT may not use (22 atoms): 13 s on 4 vCPUs (AMD EPYC).", "r²SCAN single point, 2 runs (22 atoms): 9 s (96 k-points) and 15 s (24 k-points, spin-polarised) on 16 vCPUs.", "r²SCAN relaxation (22 atoms, 24 k-points, 7 steps): 9 s on 16 vCPUs (AMD EPYC).", "r²SCAN single point with band energies, 3 runs (22 atoms, 24 k-points): from 6 s (bands at 37 k-points) to 19 s (bands at 92 k-points) on 16 vCPUs, summing to 33 s.", "Together these used 18 vCPU-minutes."]}}